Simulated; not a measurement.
{"subject": "a clean grain boundary", "material": "Ge (diamond)", "boundary": "Σ9 (221)[1-10] symmetric tilt boundary", "method": "Plane-wave PAW DFT in our DFT code, at 0 K, without vibrations or spin–orbit coupling. The cell is a periodic bicrystal of 68 atoms, with two equivalent boundaries about 16 Å apart. r²SCAN relaxed its atoms (to 0.01 eV/Å, from a shaken start in place of the program's test for saddles) and its third vector, with the other two held at r²SCAN's bulk lattice. The boundary's energy is the bicrystal's excess over the perfect crystal, on the same k-points in the plane. The work of separation is the energy to part one boundary into two faces in the same repeat, so it has no plastic work and no larger reconstruction. The faces are as the cut leaves them, and may keep part of the boundary. r²SCAN relaxed the faces on a coarser mesh, and their energy is on the bicrystal's. The values in HSE06 and PBEsol are single points on r²SCAN's structures, scaled evenly to each method's own bulk volume. The bicrystal's mesh has 8 k-points (6 in HSE06), a Gaussian smearing of 0.01 eV is extrapolated to none, and the smooth cutoff's middle is 450 eV in r²SCAN, 300 eV in HSE06 and 450 eV in PBEsol. The search for lower electronic states was on for these energies.", "search": "Potentials only proposed the structures. 1,113 trials, many with annealing, varied the grains' slide and the boundary's number of atoms, in repeats of up to 2 coincidence cells. Most ran on Tersoff's and Kumagai's potentials for silicon, scaled to this lattice, and the learned potential PET-MAD ranked the best. The first two searches, which were independent, ended on the same energy. No other form came close on the potential, and r²SCAN relaxed this one. The cut is the weakest that the potential found among 34 flat and wavy ones, with the two weakest compared in r²SCAN.", "lab_check": "Our energies of semiconductors' boundaries have no lab check, as we found no usable measurement in Si or Ge.", "our_tests": "These are of samples from all our crystals. Of 62 boundaries searched again, about three times as long and from other seeds, 4 fell by 3 to 5% in energy and no other by over 1%. In 30, grains 1.7 times as thick changed the energy by 1.3% on average (at most 6.5%), and the excess volume by 0.03 Å (10% of its mean). Relaxing 13 again, with no symmetry and the program's own tolerances and test for saddles, left 12 within 0.5%, while one grain of the other transformed. On six, VASP's r²SCAN was within 3% of our DFT code's in the work of separation, and in the energy within 4%, or 0.003 J/m² for a twin of 0.02.", "doubts": ["Its work of separation is an upper bound, as a larger repeat or a further search may find a weaker cut.", "Some of these results are doubtful; see the notes after them."], "geometry": {"relation": "The upper grain is the lower one turned by 180° about the boundary's normal.", "disorientation_deg": 38.9, "lower_grain's_directions": {"x": "[1-10]", "y": "[11-4]"}, "r²SCAN_lattice_constants_A": [5.677, 5.677, 5.677], "in_series": ["symmetric tilt about [1-10], at 141.1° (the tilt angle, which is 0° on (001))", "the misorientation of the (114) twin, on other planes through [1-10], at 90.0° (the plane's inclination to (114))"]}, "boundary_energy_J_m2": {"r²SCAN": 0.194, "HSE06": 0.184, "PBEsol": 0.158}, "work_of_separation_J_m2": {"r²SCAN": 2.35, "HSE06": 2.38, "PBEsol": 2.18}, "agreement": "The methods agree on the sign of the boundary's energy, and span 19% of r²SCAN's value. The methods agree on the sign of the work of separation, and span 9% of r²SCAN's value.", "r²SCAN_form": {"about": "A bond joins atoms within 3.07 Å. An atom is disturbed if its nearest shells, of twelve or more atoms, lie, as a root mean square, over a tenth of the shortest bond from their places in either grain. A hole's radius is the distance from its middle to the nearest nucleus. Counts are for one boundary.", "excess_volume_A3_per_A2": 0.08, "repeat_in_coincidence_cells": 1, "repeat's_area_A2": 48.3, "the_boundary's_plane_is": "a glide plane", "disturbed_atoms_per_nm2": 33.1, "net_bonds_missing_per_nm2": 0.0, "bonds_cut_in_separation_per_nm2": 8.3, "shortest_distances_A": {"bicrystal": {"Ge–Ge": 2.41}, "bulk": {"Ge–Ge": 2.46}}, "roomiest_hole's_radius_A": {"bicrystal": 2.74, "bulk": 2.46}}, "r²SCAN_sites": {"about": "The 9 most disturbed of the boundary's unlike sites, and then the bulk's.", "columns": ["element", "height_over_the_boundary_A", "in_each_repeat", "bonds", "shortest_bond_A", "mean_bond_A", "voronoi_volume_A3", "bader_charge_e"], "rows": [["Ge", 0.28, 2, 4, 2.42, 2.46, 23.0, -0.01], ["Ge", 1.3, 2, 4, 2.43, 2.44, 22.9, -0.01], ["Ge", 0.72, 2, 4, 2.45, 2.46, 23.7, -0.01], ["Ge", 2.18, 2, 4, 2.45, 2.46, 24.3, -0.02], ["Ge", 2.82, 2, 4, 2.41, 2.44, 21.9, -0.02], ["Ge", 3.47, 2, 4, 2.46, 2.47, 23.4, 0.02], ["Ge", 1.72, 2, 4, 2.42, 2.44, 22.7, 0.02], ["Ge", 3.04, 2, 4, 2.46, 2.46, 23.3, 0.01], ["Ge", 5.13, 2, 4, 2.41, 2.44, 22.3, 0.0], ["Ge", "bulk", null, 4, 2.46, 2.46, 22.9, 0.0]]}, "band_edges_eV": {"about": "The bicrystal's levels are of its sampled k-points alone, which can miss their extremes by tenths of an eV, and a level within about 0.05 eV of an edge can't be told from it. The grains' edges are the perfect crystal's, aligned by the potentials at the atoms in their middles, and where the grains differ, the edge nearer to midgap is taken, and their offset alone narrows the cell's gap. A level beyond its edge, or a gap wider than the crystal's, comes from that sampling or the thin grains, and means only that no level was found in the gap there.", "r²SCAN": {"gap": 0.7, "the_perfect_crystal's_gap": 0.35, "highest_filled_level_over_the_valence_edge": -0.09, "lowest_empty_level_over_the_conduction_edge": 0.26}, "HSE06": {"gap": 1.05, "the_perfect_crystal's_gap": 0.72, "highest_filled_level_over_the_valence_edge": -0.1, "lowest_empty_level_over_the_conduction_edge": 0.23}}, "r²SCAN_structure": {"about": "The relaxed bicrystal, in Cartesian Å. One boundary lies at z = 16.17, and the other at about 0.", "cell": [[4.014, 0.0, 0.0], [0.0, 12.042, 0.0], [0.0, 0.0, 32.338]], "atoms": ["Ge 3.01 7.22 0.28", "Ge 1.00 5.86 0.72", "Ge 1.00 10.48 1.30", "Ge 3.01 9.17 1.72", "Ge 3.01 1.59 2.18", "Ge 1.00 0.34 2.82", "Ge 1.00 5.04 3.04", "Ge 3.01 3.69 3.47", "Ge 3.01 8.39 4.06", "Ge 1.00 7.03 4.50", "Ge 1.00 11.69 5.13", "Ge 3.01 10.36 5.54", "Ge 3.01 3.01 5.88", "Ge 1.00 1.70 6.47", "Ge 1.00 6.35 6.87", "Ge 3.01 5.00 7.33", "Ge 3.01 9.70 7.88", "Ge 1.00 8.36 8.29", "Ge 1.00 1.02 8.84", "Ge 3.01 11.71 9.30", "Ge 3.01 4.32 9.70", "Ge 1.00 3.01 10.29", "Ge 1.00 7.70 10.63", "Ge 3.01 6.37 11.04", "Ge 3.01 11.03 11.67", "Ge 1.00 9.68 12.11", "Ge 1.00 2.33 12.70", "Ge 3.01 0.98 13.13", "Ge 3.01 5.68 13.35", "Ge 1.00 4.43 13.99", "Ge 1.00 8.90 14.45", "Ge 3.01 7.59 14.87", "Ge 3.01 0.16 15.45", "Ge 1.00 10.84 15.89", "Ge 1.00 4.82 16.45", "Ge 3.01 6.19 16.88", "Ge 3.01 1.57 17.47", "Ge 1.00 2.88 17.89", "Ge 1.00 10.45 18.35", "Ge 3.01 11.70 18.99", "Ge 3.01 7.00 19.20", "Ge 1.00 8.35 19.64", "Ge 1.00 3.65 20.23", "Ge 3.01 5.01 20.67", "Ge 3.01 0.35 21.30", "Ge 1.00 1.68 21.70", "Ge 1.00 9.04 22.05", "Ge 3.01 10.34 22.63", "Ge 3.01 5.69 23.04", "Ge 1.00 7.05 23.49", "Ge 1.00 2.34 24.04", "Ge 3.01 3.68 24.46", "Ge 3.01 11.02 25.01", "Ge 1.00 0.33 25.47", "Ge 1.00 7.72 25.87", "Ge 3.01 9.03 26.46", "Ge 3.01 4.34 26.80", "Ge 1.00 5.67 27.21", "Ge 1.00 1.01 27.84", "Ge 3.01 2.37 28.28", "Ge 3.01 9.71 28.86", "Ge 1.00 11.06 29.30", "Ge 1.00 6.36 29.52", "Ge 3.01 7.61 30.16", "Ge 3.01 3.14 30.61", "Ge 1.00 4.46 31.04", "Ge 1.00 11.88 31.62", "Ge 3.01 1.20 32.06"]}, "notes_on_the_results": {"doubts": ["On the final mesh the cleaved cell has a force of 0.4 eV/Å left.", "In r²SCAN and PBEsol the cleaved cell is spin-polarised."]}, "run_times": ["search for the boundary's low forms, on Tersoff's potential for silicon (in LAMMPS) and the learned potential PET-MAD: 508 s on 16 vCPUs (AMD EPYC).", "search for the boundary's low forms, on Kumagai's potential for silicon (in LAMMPS) and the learned potential PET-MAD: 454 s on 16 vCPUs (Intel Xeon).", "r²SCAN relaxation of the bulk, in our DFT code (2 atoms): 6 s on 16 vCPUs (AMD EPYC).", "r²SCAN relaxation of one form of the boundary, with single points of it and of the perfect crystal, in our DFT code (68 atoms): 54 s on 16 vCPUs (AMD EPYC).", "search for the boundary's lowest vacancy and self-interstitial, on the search's potentials (204 atoms): 101 s on 16 vCPUs (AMD EPYC).", "r²SCAN relaxation of the boundary's supercell, in our DFT code, 2 runs (204 atoms): 54 to 72 s each on 16 vCPUs (AMD EPYC).", "search for the weakest cut, on the learned potential PET-MAD (68 atoms): 27 s on 16 vCPUs (AMD EPYC).", "r²SCAN relaxation and single point of the cleaved cell, in our DFT code, 2 runs (68 atoms): 411 to 778 s each on 16 vCPUs (AMD EPYC).", "r²SCAN single points of the bicrystal and the perfect crystal, in our DFT code (68 atoms): 125 s on 16 vCPUs (AMD EPYC).", "HSE06 relaxation of the bulk, in our DFT code (2 atoms): 26 s on 16 vCPUs (AMD EPYC).", "HSE06 single points of the bicrystal and the perfect crystal, in our DFT code (68 atoms): 27 s on one H200.", "HSE06 single point of the cleaved cell, in our DFT code (68 atoms): 31 s on one H200.", "PBEsol relaxation of the bulk, in our DFT code (2 atoms): 5 s on 16 vCPUs (AMD EPYC).", "PBEsol single points of the bicrystal and the perfect crystal, in our DFT code (68 atoms): 78 s on 16 vCPUs (AMD EPYC).", "PBEsol single point of the cleaved cell, in our DFT code (68 atoms): 332 s on 16 vCPUs (AMD EPYC)."]}